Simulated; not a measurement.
{"series": "Adsorption of ClF3 on rutile TiO₂(110)", "what_changes": "how the surface is ended", "about": "These values are gathered from the members' own records, and the series may have further members that aren't given here. A pair of members is compared in the methods that have both. The methods disagree on it if two put it in opposite orders, each by more than any stated margin, and it's otherwise too close to tell if one is within that margin. Signs are counted likewise. A percentage is null where the mean size is within the margin. Agreement between methods doesn't show that they're right.", "quantities": [{"quantity": "adsorption energy, in eV", "methods_and_checks": ["Plane-wave PAW DFT, with one adsorbate in a periodic slab's cell. A learned potential proposed the poses, r²SCAN+rVV10 relaxed the best, and the other functionals took its lowest structure, which they relaxed again on metals and left as it was elsewhere, so another form may be lower in them. Each value is for the lowest structure found in which the adsorbate stays whole, counted from the clean slab and the free adsorbate, and is negative for binding. A member that reacted in every start, or in effect in its lowest structure, is missing. Reactions weren't searched for and no barrier was calculated, so a member with no remark on a lower product may be only metastable too. Members can also differ in their cell, as each one's coverage shows, and unlike surfaces in their slab's thickness and in how fully they're ended."], "members": [{"member": "bare rutile TiO₂(110)", "note": "0.9 per nm²; F bonded to the surface's Ti at 2.06 Å; the search also met a lower product of a reaction, at -1.84 eV in r²SCAN+rVV10; its class is unchecked against measurements", "r²SCAN+rVV10": -0.93, "rev-vdW-DF2": -0.76, "RPBE-D3": -0.49, "HSE06-D3": -0.71, "ωB97M-V": -0.74}, {"member": "chlorinated rutile TiO₂(110), with 2.6 terminal Cl and 2.6 bridging Cl per nm²", "note": "0.9 per nm²; F bonded to the surface's Ti at 1.97 Å, reaching below the outermost atoms; the search also met a lower product of a reaction, at -1.65 eV in r²SCAN+rVV10; its class is unchecked against measurements", "r²SCAN+rVV10": -1.15, "rev-vdW-DF2": -1.0, "RPBE-D3": -0.72, "HSE06-D3": -0.93, "ωB97M-V": -0.97}, {"member": "fluorinated rutile TiO₂(110), with 5.2 terminal F and 5.2 bridging F per nm²", "note": "0.9 per nm²; no bond to the surface; counted from a metastable form of the clean slab; its class is unchecked against measurements", "r²SCAN+rVV10": -0.32, "rev-vdW-DF2": -0.23, "RPBE-D3": -0.18, "HSE06-D3": -0.28, "ωB97M-V": -0.29}], "agreement": {"margin": 0.05, "all methods": {"on_each_member's_sign": {"agree": 3, "disagree": 0}, "on_each_pair's_order": {"agree": 3, "disagree": 0}}, "rev-vdW-DF2 against r²SCAN+rVV10": {"on_each_member's_sign": {"agree": 3, "disagree": 0}, "on_each_pair's_order": {"agree": 3, "disagree": 0}, "mean_difference": 0.137, "mean_absolute_difference_as_percent_of_the_mean_size": 17.1, "mean_absolute_difference_in_changes_between_members_as_percent_of_their_mean_size": 9.6}, "RPBE-D3 against r²SCAN+rVV10": {"on_each_member's_sign": {"agree": 3, "disagree": 0}, "on_each_pair's_order": {"agree": 3, "disagree": 0}, "mean_difference": 0.337, "mean_absolute_difference_as_percent_of_the_mean_size": 42.1, "mean_absolute_difference_in_changes_between_members_as_percent_of_their_mean_size": 36.1}, "HSE06-D3 against r²SCAN+rVV10": {"on_each_member's_sign": {"agree": 3, "disagree": 0}, "on_each_pair's_order": {"agree": 3, "disagree": 0}, "mean_difference": 0.16, "mean_absolute_difference_as_percent_of_the_mean_size": 20.0, "mean_absolute_difference_in_changes_between_members_as_percent_of_their_mean_size": 21.7}, "ωB97M-V against r²SCAN+rVV10": {"on_each_member's_sign": {"agree": 3, "disagree": 0}, "on_each_pair's_order": {"agree": 3, "disagree": 0}, "mean_difference": 0.133, "mean_absolute_difference_as_percent_of_the_mean_size": 16.7, "mean_absolute_difference_in_changes_between_members_as_percent_of_their_mean_size": 19.3}}}]}